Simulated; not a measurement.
{"series": "Wet etching by HF with H₃O⁺, with 3 further water molecules: Si–NH₂, with NH₂ or OH on the centre", "what_changes": "the number of OH groups on the centre", "about": "These values are gathered from the members' own records, and the series may have further members that aren't given here. A pair of members is compared in the methods that have both. The methods disagree on it if two put it in opposite orders, each by more than any stated margin, and it's otherwise too close to tell if one is within that margin. Signs are counted likewise. A percentage is null where the mean size is within the margin. Agreement between methods doesn't show that they're right.", "quantities": [{"quantity": "the free-energy barrier at 25 °C, in kJ/mol, as the largest rise from the separate reactants, their complex or an intermediate", "methods_and_checks": ["Each cluster is a free molecule, whose name gives the bond that breaks after a dash, or as atoms 1 and 2 of its SMILES, and one step's rate isn't a film's etch rate. The functionals' values are def2-TZVPD single points by PySCF 2.15.1, in SMD water unless another continuum is named, on B3LYP-D4's structures, which a learned potential proposed, and with B3LYP-D4's vibrations. Any CCSD(T) is Psi4 1.11's DLPNO, with MP2's correction to the basis limit and ωB97M-V's solvation. The separate reactants are the cluster alone, and the etchant with its waters, each at 1 mol/L but for water, which is pure. Every method's barrier is along the path whose top is the lowest found by ωB97M-V, though it may start from a minimum beside that path, and every method's highest free energy is on that same path, which needn't be the lowest by the other methods. These calculations missed their check against measurements. ωB97M-V's barriers are 13 kJ/mol (17%) off on average for molecules in water, and order 49 of 53 clearly different pairs rightly, but its differences are about as far off as the measured ones are large. Against films' etch rates it's 27 kJ/mol (30%) off for Si, Ge and their compounds, and 44 (54%) too low for metals' oxides. It orders only 24 of 35 clear pairs of films rightly, and wrongly makes nitride faster than silica in dilute HF, and Ge slower than Si in H₂O₂.", "The etchant's parts start together, and the cost of bringing them together from a dilute bath is left out."], "members": [{"member": "Si(NH₂)₃–NH₂", "note": "Associative. Its zero leaves out the coming together of HF and H₃O⁺ from a dilute bath, whose free energy is +21 kJ/mol by ωB97M-V at 1 mol/L, from three waters round each.", "ωB97M-V": 28.9, "PBE0-D3(BJ)": 38.2, "r²SCAN-D4": 33.8, "LC-ωPBE-D3(BJ)": 34.6, "CCSD(T)": 30.3, "ωB97M-V in C-PCM": 34.9}, {"member": "Si(NH₂)₂(OH)–NH₂", "note": "Associative. Its zero leaves out the coming together of HF and H₃O⁺ from a dilute bath, whose free energy is +21 kJ/mol by ωB97M-V at 1 mol/L, from three waters round each.", "ωB97M-V": 47.8, "PBE0-D3(BJ)": 50.4, "r²SCAN-D4": 50.9, "LC-ωPBE-D3(BJ)": 53.3, "CCSD(T)": 50.4, "ωB97M-V in C-PCM": 44.2}, {"member": "Si(NH₂)(OH)₂–NH₂", "note": "Associative. Its zero leaves out the coming together of HF and H₃O⁺ from a dilute bath, whose free energy is +21 kJ/mol by ωB97M-V at 1 mol/L, from three waters round each.", "ωB97M-V": 48.2, "PBE0-D3(BJ)": 48.4, "r²SCAN-D4": 50.5, "LC-ωPBE-D3(BJ)": 53.2, "CCSD(T)": 49.2, "ωB97M-V in C-PCM": 47.2}, {"member": "Si(OH)₃–NH₂", "note": "Associative. Its zero leaves out the coming together of HF and H₃O⁺ from a dilute bath, whose free energy is +21 kJ/mol by ωB97M-V at 1 mol/L, from three waters round each.", "ωB97M-V": 24.6, "PBE0-D3(BJ)": 27.7, "r²SCAN-D4": 26.9, "LC-ωPBE-D3(BJ)": 32.4, "CCSD(T)": 24.0, "ωB97M-V in C-PCM": 25.7}], "agreement": {"margin": 4.0, "all methods": {"on_each_member's_sign": {"agree": 4, "disagree": 0}, "on_each_pair's_order": {"agree": 4, "disagree": 0, "too_close_to_tell": 2}}, "PBE0-D3(BJ) against ωB97M-V": {"on_each_member's_sign": {"agree": 4, "disagree": 0}, "on_each_pair's_order": {"agree": 5, "disagree": 0, "too_close_to_tell": 1}, "mean_difference": 3.8, "mean_absolute_difference_as_percent_of_the_mean_size": 10.2, "mean_absolute_difference_in_changes_between_members_as_percent_of_their_mean_size": 31.0}, "r²SCAN-D4 against ωB97M-V": {"on_each_member's_sign": {"agree": 4, "disagree": 0}, "on_each_pair's_order": {"agree": 5, "disagree": 0, "too_close_to_tell": 1}, "mean_difference": 3.15, "mean_absolute_difference_as_percent_of_the_mean_size": 8.4, "mean_absolute_difference_in_changes_between_members_as_percent_of_their_mean_size": 9.6}, "LC-ωPBE-D3(BJ) against ωB97M-V": {"on_each_member's_sign": {"agree": 4, "disagree": 0}, "on_each_pair's_order": {"agree": 4, "disagree": 0, "too_close_to_tell": 2}, "mean_difference": 6.0, "mean_absolute_difference_as_percent_of_the_mean_size": 16.1, "mean_absolute_difference_in_changes_between_members_as_percent_of_their_mean_size": 9.6}, "CCSD(T) against ωB97M-V": {"on_each_member's_sign": {"agree": 4, "disagree": 0}, "on_each_pair's_order": {"agree": 5, "disagree": 0, "too_close_to_tell": 1}, "mean_difference": 1.1, "mean_absolute_difference_as_percent_of_the_mean_size": 3.7, "mean_absolute_difference_in_changes_between_members_as_percent_of_their_mean_size": 11.1}, "ωB97M-V in C-PCM against ωB97M-V": {"on_each_member's_sign": {"agree": 4, "disagree": 0}, "on_each_pair's_order": {"agree": 5, "disagree": 0, "too_close_to_tell": 1}, "mean_difference": 0.625, "mean_absolute_difference_as_percent_of_the_mean_size": 7.8, "mean_absolute_difference_in_changes_between_members_as_percent_of_their_mean_size": 34.4}}}, {"quantity": "the path's highest free energy above the separate reactants at 25 °C, in kJ/mol", "methods_and_checks": ["Each cluster is a free molecule, whose name gives the bond that breaks after a dash, or as atoms 1 and 2 of its SMILES, and one step's rate isn't a film's etch rate. The functionals' values are def2-TZVPD single points by PySCF 2.15.1, in SMD water unless another continuum is named, on B3LYP-D4's structures, which a learned potential proposed, and with B3LYP-D4's vibrations. Any CCSD(T) is Psi4 1.11's DLPNO, with MP2's correction to the basis limit and ωB97M-V's solvation. The separate reactants are the cluster alone, and the etchant with its waters, each at 1 mol/L but for water, which is pure. Every method's barrier is along the path whose top is the lowest found by ωB97M-V, though it may start from a minimum beside that path, and every method's highest free energy is on that same path, which needn't be the lowest by the other methods. These calculations missed their check against measurements. ωB97M-V's barriers are 13 kJ/mol (17%) off on average for molecules in water, and order 49 of 53 clearly different pairs rightly, but its differences are about as far off as the measured ones are large. Against films' etch rates it's 27 kJ/mol (30%) off for Si, Ge and their compounds, and 44 (54%) too low for metals' oxides. It orders only 24 of 35 clear pairs of films rightly, and wrongly makes nitride faster than silica in dilute HF, and Ge slower than Si in H₂O₂.", "The etchant's parts start together, and the cost of bringing them together from a dilute bath is left out."], "members": [{"member": "Si(NH₂)₃–NH₂", "ωB97M-V": -36.5, "PBE0-D3(BJ)": -38.3, "r²SCAN-D4": -37.7, "LC-ωPBE-D3(BJ)": -40.9, "CCSD(T)": -31.7, "ωB97M-V in C-PCM": -41.4}, {"member": "Si(NH₂)₂(OH)–NH₂", "ωB97M-V": -21.4, "PBE0-D3(BJ)": -22.6, "r²SCAN-D4": -25.7, "LC-ωPBE-D3(BJ)": -23.6, "CCSD(T)": -17.2, "ωB97M-V in C-PCM": -27.0}, {"member": "Si(NH₂)(OH)₂–NH₂", "ωB97M-V": -11.3, "PBE0-D3(BJ)": -11.5, "r²SCAN-D4": -16.5, "LC-ωPBE-D3(BJ)": -10.6, "CCSD(T)": -8.9, "ωB97M-V in C-PCM": -21.0}, {"member": "Si(OH)₃–NH₂", "ωB97M-V": -11.2, "PBE0-D3(BJ)": -8.2, "r²SCAN-D4": -14.3, "LC-ωPBE-D3(BJ)": -7.5, "CCSD(T)": -8.8, "ωB97M-V in C-PCM": -20.9}], "agreement": {"margin": 4.0, "all methods": {"on_each_member's_sign": {"agree": 4, "disagree": 0}, "on_each_pair's_order": {"agree": 5, "disagree": 0, "too_close_to_tell": 1}}, "PBE0-D3(BJ) against ωB97M-V": {"on_each_member's_sign": {"agree": 4, "disagree": 0}, "on_each_pair's_order": {"agree": 5, "disagree": 0, "too_close_to_tell": 1}, "mean_difference": -0.05, "mean_absolute_difference_as_percent_of_the_mean_size": 7.7, "mean_absolute_difference_in_changes_between_members_as_percent_of_their_mean_size": 17.9}, "r²SCAN-D4 against ωB97M-V": {"on_each_member's_sign": {"agree": 4, "disagree": 0}, "on_each_pair's_order": {"agree": 5, "disagree": 0, "too_close_to_tell": 1}, "mean_difference": -3.45, "mean_absolute_difference_as_percent_of_the_mean_size": 17.2, "mean_absolute_difference_in_changes_between_members_as_percent_of_their_mean_size": 15.3}, "LC-ωPBE-D3(BJ) against ωB97M-V": {"on_each_member's_sign": {"agree": 4, "disagree": 0}, "on_each_pair's_order": {"agree": 5, "disagree": 0, "too_close_to_tell": 1}, "mean_difference": -0.55, "mean_absolute_difference_as_percent_of_the_mean_size": 13.7, "mean_absolute_difference_in_changes_between_members_as_percent_of_their_mean_size": 31.6}, "CCSD(T) against ωB97M-V": {"on_each_member's_sign": {"agree": 4, "disagree": 0}, "on_each_pair's_order": {"agree": 5, "disagree": 0, "too_close_to_tell": 1}, "mean_difference": 3.45, "mean_absolute_difference_as_percent_of_the_mean_size": 17.2, "mean_absolute_difference_in_changes_between_members_as_percent_of_their_mean_size": 10.5}, "ωB97M-V in C-PCM against ωB97M-V": {"on_each_member's_sign": {"agree": 4, "disagree": 0}, "on_each_pair's_order": {"agree": 5, "disagree": 0, "too_close_to_tell": 1}, "mean_difference": -7.47, "mean_absolute_difference_as_percent_of_the_mean_size": 37.2, "mean_absolute_difference_in_changes_between_members_as_percent_of_their_mean_size": 21.5}}}]}